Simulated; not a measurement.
{"formula": "Gd4Hf3O12", "space_group": "P-1", "property": "magnetic ground state among collinear orders", "method": {"name": "r²SCAN", "program": "dft", "known_error": "On compounds whose moments are Gd's in our tests, it told rightly whether a magnet has a net moment or is an antiferromagnet in 74 of 88, and gave a net moment to 14 of the 68 antiferromagnets. Its competing phases and elements may have used one too. Put on one zero, their energies agreed within 0.13 meV per atom in nine of ten, but about one magnetic run in fifty ended in another state."}, "notes": ["The moments are spins alone, and a site's is that within a sphere whose radius is about 0.4 of its atom's shortest bond.", "A label such as Gd1 counts that element's sites, in the structure's order.", "The values with spin–orbit coupling rest on a further run, with no atom moved and the spins started along c. All the others leave it out.", "The gap in r²SCAN is typically 20 to 30% too narrow, by our tests."], "caution": "Some of these results are doubtful; see the notes after them.", "structure": {"cell": {"a": 6.396, "b": 6.508, "c": 12.81, "alpha": 99.17, "beta": 99.05, "gamma": 99.33}, "sites": [["Gd", "2i", 0.1164, 0.1319, 0.4005], ["Gd", "2i", 0.1909, 0.3876, 0.6822], ["Gd", "2i", 0.2071, 0.3903, 0.1811], ["Gd", "2i", 0.3561, 0.6975, 0.9493], ["Hf", "2i", 0.107, 0.1411, 0.9046], ["Hf", "2i", 0.3523, 0.669, 0.4485], ["Hf", "2i", 0.4898, 0.9923, 0.7463], ["O", "2i", 0.0612, 0.8363, 0.9618], ["O", "2i", 0.0661, 0.4095, 0.8435], ["O", "2i", 0.0943, 0.817, 0.4622], ["O", "2i", 0.0987, 0.4374, 0.3442], ["O", "2i", 0.1794, 0.0536, 0.7197], ["O", "2i", 0.1885, 0.0293, 0.2036], ["O", "2i", 0.3118, 0.3964, 0.0249], ["O", "2i", 0.3311, 0.4222, 0.533], ["O", "2i", 0.4197, 0.0736, 0.9034], ["O", "2i", 0.4294, 0.7059, 0.2974], ["O", "2i", 0.4275, 0.6852, 0.7784], ["O", "2i", 0.4832, 0.1213, 0.4099]], "relaxed_in": "r²SCAN", "starting_structure": "a guess, made by putting other elements into another crystal's structure, and relaxing or resizing it with learned potentials"}, "values": {"magnetic_order": "antiferromagnetic", "kind_of_order_is_decided_in_this_method": false, "net_moment_μB_per_formula_unit": 0.0, "site_moments_μB": {"Gd1": [6.83, -6.83], "Gd2": [6.84, -6.84], "Gd3": [6.82, -6.82], "Gd4": [6.83, -6.83]}, "with_spin_orbit": {"sizes_of_spin_moments_μB": {"Gd": 6.8}}, "without_it_on_the_same_k_points": {"sizes_of_spin_moments_μB": {"Gd": 6.83}}, "list_of_orders": [{"order": "spins opposed in all of the Gd1–Gd2 pairs at 3.53 Å, none of the Gd2–Gd4 pairs at 3.59 Å, all of the Gd3–Gd4 pairs at 3.64 Å, all of the Gd1–Gd2 pairs at 3.65 Å, all of the Gd4–Gd4 pairs at 3.68 Å and none of the Gd1–Gd2 pairs at 4.14 Å", "energy_meV_per_magnetic_atom": -2.7}, {"order": "spins opposed in all of the Gd1–Gd2 pairs at 3.53 Å, none of the Gd2–Gd4 pairs at 3.59 Å, all of the Gd3–Gd4 pairs at 3.64 Å, all of the Gd1–Gd2 pairs at 3.65 Å, none of the Gd4–Gd4 pairs at 3.68 Å and none of the Gd1–Gd2 pairs at 4.14 Å", "energy_meV_per_magnetic_atom": -2.7}, {"order": "spins opposed in all of the Gd1–Gd2 pairs at 3.53 Å, all of the Gd2–Gd4 pairs at 3.59 Å, none of the Gd3–Gd4 pairs at 3.64 Å, all of the Gd1–Gd2 pairs at 3.65 Å, all of the Gd4–Gd4 pairs at 3.68 Å and none of the Gd1–Gd2 pairs at 4.14 Å", "energy_meV_per_magnetic_atom": -2.6}, {"order": "the ground state's order (spins opposed in all of the Gd1–Gd2 pairs at 3.53 Å, all of the Gd2–Gd4 pairs at 3.59 Å, all of the Gd3–Gd4 pairs at 3.64 Å, none of the Gd1–Gd2 pairs at 3.65 Å, all of the Gd4–Gd4 pairs at 3.68 Å and all of the Gd1–Gd2 pairs at 4.14 Å)", "energy_meV_per_magnetic_atom": -2.5}, {"order": "parallel spins", "energy_meV_per_magnetic_atom": 0}]}, "ground_state": {"method": "r²SCAN", "program": "dft", "energy_above_hull_meV_per_atom": 15}, "notes_on_the_results": {"notes": ["By their coarse meshes of k-points, the list's energies can be several meV off.", "The crystal lies 15 meV per atom above another structure of this formula, one built by analogy with a form of Y₄Zr₃O₁₂, in space group P-1 too but with its atoms arranged differently.", "The magnetic order is undecided, since the lowest states are too close to rank with confidence. One of them has a net moment of 7.0 μB per formula unit, and the values are for another. Spins are opposed in all of the Gd1–Gd2 pairs at 3.53 Å and in all of the Gd3–Gd4 pairs at 3.55 Å.", "This is the lowest state found from 48 collinear starts. The list's distances and energies, per Gd, are from rougher runs with fewer k-points, on the structure relaxed from parallel spins. With the full k-points, and relaxed only where that promised a gain, this state lies 2.5 meV per Gd below parallel spins. Relaxing this order promised next to no gain, so its structure is the one to which the parallel start relaxed. The order that is lowest in the list has no final run to set against this one, so the pattern of the opposed spins is in doubt. The list leaves out further states, from −2.6 up."]}}